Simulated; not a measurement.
{"series": "Thermal ALD on Mo(111) with H2", "what_changes": "the metal's precursor", "about": "These values are gathered from the members' own records, and the series may have further members that aren't given here. A pair of members is compared in the methods that have both. The methods disagree on it if two put it in opposite orders, each by more than any stated margin, and it's otherwise too close to tell if one is within that margin. Signs are counted likewise. A percentage is null where the mean size is within the margin. Agreement between methods doesn't show that they're right.", "quantities": [{"quantity": "the lowest temperature at which the film grows, limited or not, in K", "methods_and_checks": ["Our own mean-field simulations of thermal ALD on one face of the film, every 25 °C from 50 to 650 °C, with rate constants from plane-wave DFT: rev-vdW-DF2's structures and vibrations, and each functional's single points. Doses are 10 Pa of the precursor for 2 s and 100 Pa of each co-reactant for 10 s. optB88-vdW is close kin to rev-vdW-DF2, and RPBE has no dispersion, which can give a molecule a false barrier to landing. The model has only the film's own surface and buries free carbon only where a quantity says so, so it can miss the decomposition that ends a real window. It assumes that by-products never return, so that an uphill cycle can run, that a dose of Si or B limits itself, and that just one layer of a compound film can react in a cycle, and mixes freely. It also assumes that H and a co-reactant's own species don't crowd the precursor's, though in DFT's layers they do. Many windows rest on that, so a note gives rev-vdW-DF2's value with shared crowding where it differs. Each cycle has its own list of steps, whose choice can change a carbon-bearing precursor's growth hundreds of times, and decide whether there is any. A full layer can jam, since a step's products need their whole size in it, which can give a false lack of growth. Growth can be very sensitive to those sizes: making one residue 7% smaller cut one cycle's a hundredfold, and giving fragments that differ only in H their own sizes, in place of one, moved some onsets by over 200 K, in several functionals alike. Growth counts as the film's where it's near its composition, the precursor doesn't go on depositing with its residues, and no one foreign solid stays favoured, with over one atom a nm² of its foreign elements on the face, through all the doses (in unlimited growth, the precursor's) of the last cycle, or of most of the last ones where they swing. One usually is after some dose, so a real film may be impure. Growth doesn't count as self-limited where a longer dose of the precursor, or of a co-reactant with Al or Zn, was found to raise the deposit steeply, to several layers. All four functionals put every checked deposition from a halide, a carbonyl or RuO4 too far uphill, by about half of its enthalpy's mean size, so a lack of growth, or etching, may be false even where they agree. This model missed our pass mark against published processes (70% of each outcome right, and temperatures within 50 K, better than guessing their median and 75% in order). So did an earlier version, whose cases guided its changes. It ran at its own doses, on flat faces, and is fitted to no case, but wasn't built blind to any. Growth counted, self-limited or not, at any temperature that the paper tried, unless one foreign solid stayed favoured. The figures are rev-vdW-DF2's. Its new cases are too few for a pass. Of 6 processes that grew the metal, it grew it in 3, but all of those are just old cases with one more dose. In 6 that grew an oxide or a nitride, it grew no metal, but nothing else either. For 7 precursors, its temperatures of decomposition were a mean 219 K from the published ones (42% of the absolute temperature; +162 K with its sign), or 120 K (23%; +40 K) if their carbon can become graphite, against 85 K for guessing their median. Many of the published ones are only upper bounds, and one is disputed. On the old cases, which are no test of the changes, it grew the metal in 19 of the 24 that did (RPBE in 4, and rev-vdW-DF2 in 2 if every adsorbate crowds every other), and wrongly in 3 of the 11 that didn't. It was off by 78 K (16%; +58 K) in 18 lowest reported temperatures of growth, against 47 K for guessing, and by 267 K (50%; +255 K) in 8 of decomposition, or 126 K (24%; +37 K) with graphite, against 86 K. Temperatures outside 50 to 650 °C count as those ends, and without graphite 9 of the 15 precursors didn't decompose below 650 °C. Most of the processes that grew the metal burn the ligands of Ru, Rh or Ir, and none confirms the model's growth from a chloride, or of a silicide or an aluminide. The model also missed our pass mark on published processes for Co, Cu, Ni, Pt, W and four nitrides, with no silicide or aluminide among them. They were listed beforehand, but the model was then changed after runs on closely related cycles, and a few weren't calculated. In rev-vdW-DF2 it grew the metal in 13 of 15 that did (7 if every adsorbate crowds every other, and 4 in RPBE), though two of those were only a Cu precursor's own decomposition. The count stayed at 13 until more of nitrogen's steps were added, which made it 14, but that came after these results had been seen, so the gain is no test. It grew the metal in just 2 of 12 more that had been set aside as poorer tests. It grew a conducting nitride in 2 of 10 that did, and only from 450 °C. Of 28 that gave an oxide, another nitride or nothing, it wrongly grew the conductor in 11 (4 with that crowding), and nothing in 14. With O₂ or O₃ as the only co-reactant, all 12 processes of Co, Cu, Ni and W really gave oxides, but it gave the metal in 7. It was off by a mean 122 K (23% of the absolute temperature; +89 K with its sign) in 11 lowest reported temperatures of growth, most of all on the nitrides, against 79 K for guessing their median. In 11 temperatures of decomposition, many only bounds and none on Cu or Ni, it was off by 264 K (51%; +264 K), or 135 K (26%; +84 K) with graphite, against 66 K. Those figures count as 650 °C the 2 that didn't grow below that, and the 7 that didn't decompose (1 with graphite)."], "members": [{"member": "Mo((CH3)3CN)2(N(CH3)2)2", "note": "None up to 923 K in rev-vdW-DF2, r²SCAN+rVV10, optB88-vdW and RPBE. The precursor's carbon has no sink in the model's main runs, so any that stays shuts the face, and limits the growth by assumption. A lack of deposition by the precursor alone, or a window's upper end, is therefore no sign that it's stable. In the other limit, if its carbon can also become graphite with no barrier, which may be too easy, the precursor alone first goes on depositing at 225 °C in rev-vdW-DF2. Only bare C atoms and chains become graphite, so any other fragments can jam the face, and delay that by over 100 K."}, {"member": "Mo(C6H6)2", "note": "None up to 923 K in rev-vdW-DF2, r²SCAN+rVV10, optB88-vdW and RPBE. How much of it would form wasn't calculated. The precursor's carbon has no sink in the model's main runs, so any that stays shuts the face, and limits the growth by assumption. A lack of deposition by the precursor alone, or a window's upper end, is therefore no sign that it's stable. In the other limit, if its carbon can also become graphite with no barrier, which may be too easy, the precursor alone first goes on depositing at 250 °C in rev-vdW-DF2. Only bare C atoms and chains become graphite, so any other fragments can jam the face, and delay that by over 100 K."}, {"member": "Mo(CH2CHCH2)Cp(CO)2", "note": "None up to 923 K in rev-vdW-DF2, r²SCAN+rVV10, optB88-vdW and RPBE. As the precursor lands, a ligand already lets go of much of its hold on the metal, so its binding includes that, and its first barriers aren't those of the whole molecule. Whether a search finds such a form is partly chance, and can make similar precursors' binding differ by over 2 eV. The precursor's carbon has no sink in the model's main runs, so any that stays shuts the face, and limits the growth by assumption. A lack of deposition by the precursor alone, or a window's upper end, is therefore no sign that it's stable. In the other limit, if its carbon can also become graphite with no barrier, which may be too easy, the precursor alone first goes on depositing at 150 °C in rev-vdW-DF2. Only bare C atoms and chains become graphite, so any other fragments can jam the face, and delay that by over 100 K."}, {"member": "Mo(CO)6", "note": "None up to 923 K in rev-vdW-DF2, r²SCAN+rVV10, optB88-vdW and RPBE. The cycles already deposit from 573 K in RPBE (solid Mo2C), and only the favouring of that solid keeps this from counting. How much of it would form wasn't calculated. The precursor's carbon has no sink in the model's main runs, so any that stays shuts the face, and limits the growth by assumption. A lack of deposition by the precursor alone, or a window's upper end, is therefore no sign that it's stable. In the other limit, if its carbon can also become graphite with no barrier, which may be too easy, the precursor alone first goes on depositing at 100 °C in rev-vdW-DF2. Only bare C atoms and chains become graphite, so any other fragments can jam the face, and delay that by over 100 K. In r²SCAN+rVV10 the equations couldn't be integrated at some temperatures up to 400 °C, which count as giving no growth."}, {"member": "Mo(N(CH3)2)4", "note": "None up to 923 K in rev-vdW-DF2, r²SCAN+rVV10, optB88-vdW and RPBE. The precursor's carbon has no sink in the model's main runs, so any that stays shuts the face, and limits the growth by assumption. A lack of deposition by the precursor alone, or a window's upper end, is therefore no sign that it's stable. In the other limit, if its carbon can also become graphite with no barrier, which may be too easy, the precursor alone first goes on depositing at 225 °C in rev-vdW-DF2. Only bare C atoms and chains become graphite, so any other fragments can jam the face, and delay that by over 100 K."}, {"member": "Mo(PhEt)2", "note": "None up to 923 K in rev-vdW-DF2, r²SCAN+rVV10, optB88-vdW and RPBE. How much of it would form wasn't calculated. As the precursor lands, a ligand already lets go of much of its hold on the metal, so its binding includes that, and its first barriers aren't those of the whole molecule. Whether a search finds such a form is partly chance, and can make similar precursors' binding differ by over 2 eV. The precursor's carbon has no sink in the model's main runs, so any that stays shuts the face, and limits the growth by assumption. A lack of deposition by the precursor alone, or a window's upper end, is therefore no sign that it's stable. In the other limit, if its carbon can also become graphite with no barrier, which may be too easy, the precursor alone first goes on depositing at 50 °C in rev-vdW-DF2. Only bare C atoms and chains become graphite, so any other fragments can jam the face, and delay that by over 100 K. Growth counts as self-limited at 425 to 525 °C in rev-vdW-DF2; 100 to 200 and 450 to 500 °C in r²SCAN+rVV10; 425 to 450 °C in optB88-vdW, though it's unlimited at a lower temperature. Only thresholds tell the two apart, so it may still rise in step with the dose. "}, {"member": "MoCl4", "note": "With shared crowding, 523 K. At 300 °C rev-vdW-DF2 favours solid MoCl2 after MoCl4, by 0.19 eV an atom. The model keeps such atoms on top, for another dose to remove, so a real film may be less pure, or that solid. Up to 400 °C the film is etched as MoCl3 in only some functionals (375 to 400 °C in RPBE), so that may be their error. At 375 °C that gas's vapour pressure is about 1e-4 Pa in rev-vdW-DF2, 1e-5 Pa in r²SCAN+rVV10, 1e-5 Pa in optB88-vdW and 1e8 Pa in RPBE.", "r²SCAN+rVV10": 448.0, "optB88-vdW": 523.0}, {"member": "MoCl5", "note": "None up to 923 K in rev-vdW-DF2, r²SCAN+rVV10, optB88-vdW and RPBE. MoCl4 leaves as fast as its vapour pressure in the model allows at 75 °C in optB88-vdW. That rate is an upper bound, and the pressure can be several powers of ten off, so any etching, onset or end of growth there is unsure."}, {"member": "MoCp(CO)2(NO)", "note": "None up to 923 K in rev-vdW-DF2, r²SCAN+rVV10, optB88-vdW and RPBE. As the precursor lands, a ligand already lets go of much of its hold on the metal, so its binding includes that, and its first barriers aren't those of the whole molecule. Whether a search finds such a form is partly chance, and can make similar precursors' binding differ by over 2 eV. The precursor's carbon has no sink in the model's main runs, so any that stays shuts the face, and limits the growth by assumption. A lack of deposition by the precursor alone, or a window's upper end, is therefore no sign that it's stable. In the other limit, if its carbon can also become graphite with no barrier, which may be too easy, the precursor alone first goes on depositing at 300 °C in rev-vdW-DF2. Only bare C atoms and chains become graphite, so any other fragments can jam the face, and delay that by over 100 K."}, {"member": "MoF6", "note": "None up to 923 K in rev-vdW-DF2, r²SCAN+rVV10, optB88-vdW and RPBE. MoF5 leaves as fast as its vapour pressure in the model allows at 50 °C in r²SCAN+rVV10. That rate is an upper bound, and the pressure can be several powers of ten off, so any etching, onset or end of growth there is unsure. At 75 °C in RPBE the cycles don't settle, but swing, and their mean is given. Such swings need the model's uniform layer, and may not be real. Near or below the simulated amounts of F*, DFT's layers rebuild the face or react, so their saturation is unsure, and a real face may go on reacting."}, {"member": "MoH2Cp2", "note": "None up to 923 K in rev-vdW-DF2, r²SCAN+rVV10, optB88-vdW and RPBE. As the precursor lands, a ligand already lets go of much of its hold on the metal, so its binding includes that, and its first barriers aren't those of the whole molecule. Whether a search finds such a form is partly chance, and can make similar precursors' binding differ by over 2 eV. The precursor's carbon has no sink in the model's main runs, so any that stays shuts the face, and limits the growth by assumption. A lack of deposition by the precursor alone, or a window's upper end, is therefore no sign that it's stable. In the other limit, if its carbon can also become graphite with no barrier, which may be too easy, the precursor alone first goes on depositing at 125 °C in rev-vdW-DF2. Only bare C atoms and chains become graphite, so any other fragments can jam the face, and delay that by over 100 K."}, {"member": "MoO2(acac)2", "note": "None up to 923 K in rev-vdW-DF2, r²SCAN+rVV10, optB88-vdW and RPBE. As the precursor lands, a ligand already lets go of much of its hold on the metal, so its binding includes that, and its first barriers aren't those of the whole molecule. Whether a search finds such a form is partly chance, and can make similar precursors' binding differ by over 2 eV. The precursor's carbon has no sink in the model's main runs, so any that stays shuts the face, and limits the growth by assumption. A lack of deposition by the precursor alone, or a window's upper end, is therefore no sign that it's stable. In the other limit, if its carbon can also become graphite with no barrier, which may be too easy, the precursor alone first goes on depositing at 475 °C in rev-vdW-DF2. Only bare C atoms and chains become graphite, so any other fragments can jam the face, and delay that by over 100 K."}, {"member": "MoO2Br2", "note": "None up to 923 K in RPBE. With shared crowding, 723 K. The cycles already deposit from 548 K in rev-vdW-DF2 (solid MoO2), 573 K in r²SCAN+rVV10 (solid MoO2) and 573 K in optB88-vdW (solid MoO2), and only the favouring of that solid keeps this from counting. How much of it would form wasn't calculated. At 375 °C rev-vdW-DF2 favours solid MoO2 after MoO2Br2, by 0.28 eV an atom. The model keeps such atoms on top, for another dose to remove, so a real film may be less pure, or that solid. MoO2Br leaves as fast as its vapour pressure in the model allows at 525 to 550 °C in r²SCAN+rVV10; 500 to 525 °C in optB88-vdW. That rate is an upper bound, and the pressure can be several powers of ten off, so any etching, onset or end of growth there is unsure. In rev-vdW-DF2 at 300 to 650 °C the cycles leave over 1.5 units of adsorbed oxide on each nm². Its crowding is from DFT's layers, which from 5 or 6 units a nm² are two storeys of linked oxide, so a real face may go on oxidising. Those curves are unsure among O*, and any oxyhalides keep their footprints. ", "rev-vdW-DF2": 623.0, "r²SCAN+rVV10": 673.0, "optB88-vdW": 748.0}, {"member": "MoO2Cl2", "note": "None up to 923 K in RPBE. With shared crowding, 648 K. How much of it would form wasn't calculated. At 375 °C rev-vdW-DF2 favours solid MoO2 after MoO2Cl2, by 0.26 eV an atom. The model keeps such atoms on top, for another dose to remove, so a real film may be less pure, or that solid. MoO2Cl leaves as fast as its vapour pressure in the model allows at 500 °C in r²SCAN+rVV10. That rate is an upper bound, and the pressure can be several powers of ten off, so any etching, onset or end of growth there is unsure. In rev-vdW-DF2 at 50 to 650 °C the cycles leave over 1.5 units of adsorbed oxide on each nm². Its crowding is from DFT's layers, which from 5 or 6 units a nm² are two storeys of linked oxide, so a real face may go on oxidising. Those curves are unsure among O*, and any oxyhalides keep their footprints. ", "rev-vdW-DF2": 623.0, "r²SCAN+rVV10": 648.0, "optB88-vdW": 723.0}, {"member": "MoO2I2", "note": "None up to 923 K in rev-vdW-DF2 and RPBE. MoO2I or MoO3 leaves as fast as its vapour pressure in the model allows at 500 to 550 and 650 °C in rev-vdW-DF2; 550 °C in r²SCAN+rVV10; 525 to 650 °C in optB88-vdW. That rate is an upper bound, and the pressure can be several powers of ten off, so any etching, onset or end of growth there is unsure. In rev-vdW-DF2 MoO2I2's dose is over 10,000 times its vapour pressure at 50 to 75 °C, so it would probably just condense there. The model doesn't let it, so any growth there may be false. In rev-vdW-DF2 at 325 to 650 °C the cycles leave over 1.5 units of adsorbed oxide on each nm². Its crowding is from DFT's layers, which from 5 or 6 units a nm² are two storeys of linked oxide, so a real face may go on oxidising. Those curves are unsure among O*, and any oxyhalides keep their footprints. ", "r²SCAN+rVV10": 748.0, "optB88-vdW": 898.0}, {"member": "MoOCl4", "note": "None up to 923 K in r²SCAN+rVV10, optB88-vdW and RPBE. With shared crowding, none. How much of it would form wasn't calculated. At 150 °C rev-vdW-DF2 favours solid MoCl2 after MoOCl4, by 0.16 eV an atom. The model keeps such atoms on top, for another dose to remove, so a real film may be less pure, or that solid. In rev-vdW-DF2 at 50 to 125 °C the cycles leave over 1.5 units of adsorbed oxide on each nm². Its crowding is from DFT's layers, which from 5 or 6 units a nm² are two storeys of linked oxide, so a real face may go on oxidising. Those curves are unsure among O*, and any oxyhalides keep their footprints. "}]}, {"quantity": "the lowest temperature at which the precursor by itself goes on depositing its metal, or a carbide, nitride, oxide or phosphide of it, in K", "methods_and_checks": ["Our own mean-field simulations of thermal ALD on one face of the film, every 25 °C from 50 to 650 °C, with rate constants from plane-wave DFT: rev-vdW-DF2's structures and vibrations, and each functional's single points. Doses are 10 Pa of the precursor for 2 s and 100 Pa of each co-reactant for 10 s. optB88-vdW is close kin to rev-vdW-DF2, and RPBE has no dispersion, which can give a molecule a false barrier to landing. The model has only the film's own surface and buries free carbon only where a quantity says so, so it can miss the decomposition that ends a real window. It assumes that by-products never return, so that an uphill cycle can run, that a dose of Si or B limits itself, and that just one layer of a compound film can react in a cycle, and mixes freely. It also assumes that H and a co-reactant's own species don't crowd the precursor's, though in DFT's layers they do. Many windows rest on that, so a note gives rev-vdW-DF2's value with shared crowding where it differs. Each cycle has its own list of steps, whose choice can change a carbon-bearing precursor's growth hundreds of times, and decide whether there is any. A full layer can jam, since a step's products need their whole size in it, which can give a false lack of growth. Growth can be very sensitive to those sizes: making one residue 7% smaller cut one cycle's a hundredfold, and giving fragments that differ only in H their own sizes, in place of one, moved some onsets by over 200 K, in several functionals alike. Growth counts as the film's where it's near its composition, the precursor doesn't go on depositing with its residues, and no one foreign solid stays favoured, with over one atom a nm² of its foreign elements on the face, through all the doses (in unlimited growth, the precursor's) of the last cycle, or of most of the last ones where they swing. One usually is after some dose, so a real film may be impure. Growth doesn't count as self-limited where a longer dose of the precursor, or of a co-reactant with Al or Zn, was found to raise the deposit steeply, to several layers. All four functionals put every checked deposition from a halide, a carbonyl or RuO4 too far uphill, by about half of its enthalpy's mean size, so a lack of growth, or etching, may be false even where they agree. This model missed our pass mark against published processes (70% of each outcome right, and temperatures within 50 K, better than guessing their median and 75% in order). So did an earlier version, whose cases guided its changes. It ran at its own doses, on flat faces, and is fitted to no case, but wasn't built blind to any. Growth counted, self-limited or not, at any temperature that the paper tried, unless one foreign solid stayed favoured. The figures are rev-vdW-DF2's. Its new cases are too few for a pass. Of 6 processes that grew the metal, it grew it in 3, but all of those are just old cases with one more dose. In 6 that grew an oxide or a nitride, it grew no metal, but nothing else either. For 7 precursors, its temperatures of decomposition were a mean 219 K from the published ones (42% of the absolute temperature; +162 K with its sign), or 120 K (23%; +40 K) if their carbon can become graphite, against 85 K for guessing their median. Many of the published ones are only upper bounds, and one is disputed. On the old cases, which are no test of the changes, it grew the metal in 19 of the 24 that did (RPBE in 4, and rev-vdW-DF2 in 2 if every adsorbate crowds every other), and wrongly in 3 of the 11 that didn't. It was off by 78 K (16%; +58 K) in 18 lowest reported temperatures of growth, against 47 K for guessing, and by 267 K (50%; +255 K) in 8 of decomposition, or 126 K (24%; +37 K) with graphite, against 86 K. Temperatures outside 50 to 650 °C count as those ends, and without graphite 9 of the 15 precursors didn't decompose below 650 °C. Most of the processes that grew the metal burn the ligands of Ru, Rh or Ir, and none confirms the model's growth from a chloride, or of a silicide or an aluminide. The model also missed our pass mark on published processes for Co, Cu, Ni, Pt, W and four nitrides, with no silicide or aluminide among them. They were listed beforehand, but the model was then changed after runs on closely related cycles, and a few weren't calculated. In rev-vdW-DF2 it grew the metal in 13 of 15 that did (7 if every adsorbate crowds every other, and 4 in RPBE), though two of those were only a Cu precursor's own decomposition. The count stayed at 13 until more of nitrogen's steps were added, which made it 14, but that came after these results had been seen, so the gain is no test. It grew the metal in just 2 of 12 more that had been set aside as poorer tests. It grew a conducting nitride in 2 of 10 that did, and only from 450 °C. Of 28 that gave an oxide, another nitride or nothing, it wrongly grew the conductor in 11 (4 with that crowding), and nothing in 14. With O₂ or O₃ as the only co-reactant, all 12 processes of Co, Cu, Ni and W really gave oxides, but it gave the metal in 7. It was off by a mean 122 K (23% of the absolute temperature; +89 K with its sign) in 11 lowest reported temperatures of growth, most of all on the nitrides, against 79 K for guessing their median. In 11 temperatures of decomposition, many only bounds and none on Cu or Ni, it was off by 264 K (51%; +264 K), or 135 K (26%; +84 K) with graphite, against 66 K. Those figures count as 650 °C the 2 that didn't grow below that, and the 7 that didn't decompose (1 with graphite)."], "members": [{"member": "Mo((CH3)3CN)2(N(CH3)2)2", "note": "No temperature can be given in rev-vdW-DF2, r²SCAN+rVV10, optB88-vdW and RPBE. With shared crowding, 498 K. The precursor's carbon has no sink in the model's main runs, so any that stays shuts the face, and limits the growth by assumption. A lack of deposition by the precursor alone, or a window's upper end, is therefore no sign that it's stable. In the other limit, if its carbon can also become graphite with no barrier, which may be too easy, the precursor alone first goes on depositing at 225 °C in rev-vdW-DF2. Only bare C atoms and chains become graphite, so any other fragments can jam the face, and delay that by over 100 K."}, {"member": "Mo(C6H6)2", "note": "No temperature can be given in rev-vdW-DF2, r²SCAN+rVV10, optB88-vdW and RPBE. The precursor's carbon has no sink in the model's main runs, so any that stays shuts the face, and limits the growth by assumption. A lack of deposition by the precursor alone, or a window's upper end, is therefore no sign that it's stable. In the other limit, if its carbon can also become graphite with no barrier, which may be too easy, the precursor alone first goes on depositing at 250 °C in rev-vdW-DF2. Only bare C atoms and chains become graphite, so any other fragments can jam the face, and delay that by over 100 K."}, {"member": "Mo(CH2CHCH2)Cp(CO)2", "note": "No temperature can be given in rev-vdW-DF2, r²SCAN+rVV10, optB88-vdW and RPBE. As the precursor lands, a ligand already lets go of much of its hold on the metal, so its binding includes that, and its first barriers aren't those of the whole molecule. Whether a search finds such a form is partly chance, and can make similar precursors' binding differ by over 2 eV. The precursor's carbon has no sink in the model's main runs, so any that stays shuts the face, and limits the growth by assumption. A lack of deposition by the precursor alone, or a window's upper end, is therefore no sign that it's stable. In the other limit, if its carbon can also become graphite with no barrier, which may be too easy, the precursor alone first goes on depositing at 150 °C in rev-vdW-DF2. Only bare C atoms and chains become graphite, so any other fragments can jam the face, and delay that by over 100 K."}, {"member": "Mo(CO)6", "note": "The precursor's carbon has no sink in the model's main runs, so any that stays shuts the face, and limits the growth by assumption. A lack of deposition by the precursor alone, or a window's upper end, is therefore no sign that it's stable. In the other limit, if its carbon can also become graphite with no barrier, which may be too easy, the precursor alone first goes on depositing at 100 °C in rev-vdW-DF2. Only bare C atoms and chains become graphite, so any other fragments can jam the face, and delay that by over 100 K. In r²SCAN+rVV10 the equations couldn't be integrated at some temperatures up to 400 °C, which count as giving no growth.", "rev-vdW-DF2": 373.0, "r²SCAN+rVV10": 373.0, "optB88-vdW": 373.0, "RPBE": 498.0}, {"member": "Mo(N(CH3)2)4", "note": "No temperature can be given in rev-vdW-DF2, r²SCAN+rVV10, optB88-vdW and RPBE. With shared crowding, 448 K. The precursor's carbon has no sink in the model's main runs, so any that stays shuts the face, and limits the growth by assumption. A lack of deposition by the precursor alone, or a window's upper end, is therefore no sign that it's stable. In the other limit, if its carbon can also become graphite with no barrier, which may be too easy, the precursor alone first goes on depositing at 225 °C in rev-vdW-DF2. Only bare C atoms and chains become graphite, so any other fragments can jam the face, and delay that by over 100 K."}, {"member": "Mo(PhEt)2", "note": "No temperature can be given in RPBE. Perhaps lower in rev-vdW-DF2 and r²SCAN+rVV10. As the precursor lands, a ligand already lets go of much of its hold on the metal, so its binding includes that, and its first barriers aren't those of the whole molecule. Whether a search finds such a form is partly chance, and can make similar precursors' binding differ by over 2 eV. The precursor's carbon has no sink in the model's main runs, so any that stays shuts the face, and limits the growth by assumption. A lack of deposition by the precursor alone, or a window's upper end, is therefore no sign that it's stable. In the other limit, if its carbon can also become graphite with no barrier, which may be too easy, the precursor alone first goes on depositing at 50 °C in rev-vdW-DF2. Only bare C atoms and chains become graphite, so any other fragments can jam the face, and delay that by over 100 K."}, {"member": "MoCl4", "note": "None up to 923 K in rev-vdW-DF2, r²SCAN+rVV10, optB88-vdW and RPBE."}, {"member": "MoCl5", "note": "None up to 923 K in rev-vdW-DF2, r²SCAN+rVV10, optB88-vdW and RPBE."}, {"member": "MoCp(CO)2(NO)", "note": "No temperature can be given in rev-vdW-DF2, r²SCAN+rVV10, optB88-vdW and RPBE. As the precursor lands, a ligand already lets go of much of its hold on the metal, so its binding includes that, and its first barriers aren't those of the whole molecule. Whether a search finds such a form is partly chance, and can make similar precursors' binding differ by over 2 eV. The precursor's carbon has no sink in the model's main runs, so any that stays shuts the face, and limits the growth by assumption. A lack of deposition by the precursor alone, or a window's upper end, is therefore no sign that it's stable. In the other limit, if its carbon can also become graphite with no barrier, which may be too easy, the precursor alone first goes on depositing at 300 °C in rev-vdW-DF2. Only bare C atoms and chains become graphite, so any other fragments can jam the face, and delay that by over 100 K."}, {"member": "MoF6", "note": "None up to 923 K in rev-vdW-DF2, r²SCAN+rVV10, optB88-vdW and RPBE. Near or below the simulated amounts of F*, DFT's layers rebuild the face or react, so their saturation is unsure, and a real face may go on reacting."}, {"member": "MoH2Cp2", "note": "No temperature can be given in rev-vdW-DF2, r²SCAN+rVV10, optB88-vdW and RPBE. As the precursor lands, a ligand already lets go of much of its hold on the metal, so its binding includes that, and its first barriers aren't those of the whole molecule. Whether a search finds such a form is partly chance, and can make similar precursors' binding differ by over 2 eV. The precursor's carbon has no sink in the model's main runs, so any that stays shuts the face, and limits the growth by assumption. A lack of deposition by the precursor alone, or a window's upper end, is therefore no sign that it's stable. In the other limit, if its carbon can also become graphite with no barrier, which may be too easy, the precursor alone first goes on depositing at 125 °C in rev-vdW-DF2. Only bare C atoms and chains become graphite, so any other fragments can jam the face, and delay that by over 100 K."}, {"member": "MoO2(acac)2", "note": "No temperature can be given in rev-vdW-DF2, r²SCAN+rVV10, optB88-vdW and RPBE. As the precursor lands, a ligand already lets go of much of its hold on the metal, so its binding includes that, and its first barriers aren't those of the whole molecule. Whether a search finds such a form is partly chance, and can make similar precursors' binding differ by over 2 eV. The precursor's carbon has no sink in the model's main runs, so any that stays shuts the face, and limits the growth by assumption. A lack of deposition by the precursor alone, or a window's upper end, is therefore no sign that it's stable. In the other limit, if its carbon can also become graphite with no barrier, which may be too easy, the precursor alone first goes on depositing at 475 °C in rev-vdW-DF2. Only bare C atoms and chains become graphite, so any other fragments can jam the face, and delay that by over 100 K."}, {"member": "MoO2Br2", "note": "None up to 923 K in RPBE. MoO2Br leaves as fast as its vapour pressure in the model allows at 525 to 550 °C in r²SCAN+rVV10; 500 to 525 °C in optB88-vdW. That rate is an upper bound, and the pressure can be several powers of ten off, so any etching, onset or end of growth there is unsure. In rev-vdW-DF2 at 300 to 650 °C the cycles leave over 1.5 units of adsorbed oxide on each nm². Its crowding is from DFT's layers, which from 5 or 6 units a nm² are two storeys of linked oxide, so a real face may go on oxidising. Those curves are unsure among O*, and any oxyhalides keep their footprints. ", "rev-vdW-DF2": 748.0, "r²SCAN+rVV10": 898.0, "optB88-vdW": 773.0}, {"member": "MoO2Cl2", "note": "None up to 923 K in rev-vdW-DF2, r²SCAN+rVV10, optB88-vdW and RPBE. MoO2Cl leaves as fast as its vapour pressure in the model allows at 500 °C in r²SCAN+rVV10. That rate is an upper bound, and the pressure can be several powers of ten off, so any etching, onset or end of growth there is unsure. In rev-vdW-DF2 at 50 to 650 °C the cycles leave over 1.5 units of adsorbed oxide on each nm². Its crowding is from DFT's layers, which from 5 or 6 units a nm² are two storeys of linked oxide, so a real face may go on oxidising. Those curves are unsure among O*, and any oxyhalides keep their footprints. "}, {"member": "MoO2I2", "note": "None up to 923 K in RPBE. MoO2I or MoO3 leaves as fast as its vapour pressure in the model allows at 550 and 650 °C in rev-vdW-DF2; 550 to 650 °C in optB88-vdW. That rate is an upper bound, and the pressure can be several powers of ten off, so any etching, onset or end of growth there is unsure. In rev-vdW-DF2 MoO2I2's dose is over 10,000 times its vapour pressure at 50 to 75 °C, so it would probably just condense there. The model doesn't let it, so any growth there may be false. In rev-vdW-DF2 at 325 to 650 °C the cycles leave over 1.5 units of adsorbed oxide on each nm². Its crowding is from DFT's layers, which from 5 or 6 units a nm² are two storeys of linked oxide, so a real face may go on oxidising. Those curves are unsure among O*, and any oxyhalides keep their footprints. ", "rev-vdW-DF2": 523.0, "r²SCAN+rVV10": 573.0, "optB88-vdW": 498.0}, {"member": "MoOCl4", "note": "None up to 923 K in rev-vdW-DF2, r²SCAN+rVV10, optB88-vdW and RPBE. In rev-vdW-DF2 at 50 to 125 °C the cycles leave over 1.5 units of adsorbed oxide on each nm². Its crowding is from DFT's layers, which from 5 or 6 units a nm² are two storeys of linked oxide, so a real face may go on oxidising. Those curves are unsure among O*, and any oxyhalides keep their footprints. "}]}, {"quantity": "the lowest temperature at which one dose of the precursor by itself leaves a C atom a nm² in broken ligands, in K", "methods_and_checks": ["Our own mean-field simulations of thermal ALD on one face of the film, every 25 °C from 50 to 650 °C, with rate constants from plane-wave DFT: rev-vdW-DF2's structures and vibrations, and each functional's single points. Doses are 10 Pa of the precursor for 2 s and 100 Pa of each co-reactant for 10 s. optB88-vdW is close kin to rev-vdW-DF2, and RPBE has no dispersion, which can give a molecule a false barrier to landing. The model has only the film's own surface and buries free carbon only where a quantity says so, so it can miss the decomposition that ends a real window. It assumes that by-products never return, so that an uphill cycle can run, that a dose of Si or B limits itself, and that just one layer of a compound film can react in a cycle, and mixes freely. It also assumes that H and a co-reactant's own species don't crowd the precursor's, though in DFT's layers they do. Many windows rest on that, so a note gives rev-vdW-DF2's value with shared crowding where it differs. Each cycle has its own list of steps, whose choice can change a carbon-bearing precursor's growth hundreds of times, and decide whether there is any. A full layer can jam, since a step's products need their whole size in it, which can give a false lack of growth. Growth can be very sensitive to those sizes: making one residue 7% smaller cut one cycle's a hundredfold, and giving fragments that differ only in H their own sizes, in place of one, moved some onsets by over 200 K, in several functionals alike. Growth counts as the film's where it's near its composition, the precursor doesn't go on depositing with its residues, and no one foreign solid stays favoured, with over one atom a nm² of its foreign elements on the face, through all the doses (in unlimited growth, the precursor's) of the last cycle, or of most of the last ones where they swing. One usually is after some dose, so a real film may be impure. Growth doesn't count as self-limited where a longer dose of the precursor, or of a co-reactant with Al or Zn, was found to raise the deposit steeply, to several layers. All four functionals put every checked deposition from a halide, a carbonyl or RuO4 too far uphill, by about half of its enthalpy's mean size, so a lack of growth, or etching, may be false even where they agree. This model missed our pass mark against published processes (70% of each outcome right, and temperatures within 50 K, better than guessing their median and 75% in order). So did an earlier version, whose cases guided its changes. It ran at its own doses, on flat faces, and is fitted to no case, but wasn't built blind to any. Growth counted, self-limited or not, at any temperature that the paper tried, unless one foreign solid stayed favoured. The figures are rev-vdW-DF2's. Its new cases are too few for a pass. Of 6 processes that grew the metal, it grew it in 3, but all of those are just old cases with one more dose. In 6 that grew an oxide or a nitride, it grew no metal, but nothing else either. For 7 precursors, its temperatures of decomposition were a mean 219 K from the published ones (42% of the absolute temperature; +162 K with its sign), or 120 K (23%; +40 K) if their carbon can become graphite, against 85 K for guessing their median. Many of the published ones are only upper bounds, and one is disputed. On the old cases, which are no test of the changes, it grew the metal in 19 of the 24 that did (RPBE in 4, and rev-vdW-DF2 in 2 if every adsorbate crowds every other), and wrongly in 3 of the 11 that didn't. It was off by 78 K (16%; +58 K) in 18 lowest reported temperatures of growth, against 47 K for guessing, and by 267 K (50%; +255 K) in 8 of decomposition, or 126 K (24%; +37 K) with graphite, against 86 K. Temperatures outside 50 to 650 °C count as those ends, and without graphite 9 of the 15 precursors didn't decompose below 650 °C. Most of the processes that grew the metal burn the ligands of Ru, Rh or Ir, and none confirms the model's growth from a chloride, or of a silicide or an aluminide. The model also missed our pass mark on published processes for Co, Cu, Ni, Pt, W and four nitrides, with no silicide or aluminide among them. They were listed beforehand, but the model was then changed after runs on closely related cycles, and a few weren't calculated. In rev-vdW-DF2 it grew the metal in 13 of 15 that did (7 if every adsorbate crowds every other, and 4 in RPBE), though two of those were only a Cu precursor's own decomposition. The count stayed at 13 until more of nitrogen's steps were added, which made it 14, but that came after these results had been seen, so the gain is no test. It grew the metal in just 2 of 12 more that had been set aside as poorer tests. It grew a conducting nitride in 2 of 10 that did, and only from 450 °C. Of 28 that gave an oxide, another nitride or nothing, it wrongly grew the conductor in 11 (4 with that crowding), and nothing in 14. With O₂ or O₃ as the only co-reactant, all 12 processes of Co, Cu, Ni and W really gave oxides, but it gave the metal in 7. It was off by a mean 122 K (23% of the absolute temperature; +89 K with its sign) in 11 lowest reported temperatures of growth, most of all on the nitrides, against 79 K for guessing their median. In 11 temperatures of decomposition, many only bounds and none on Cu or Ni, it was off by 264 K (51%; +264 K), or 135 K (26%; +84 K) with graphite, against 66 K. Those figures count as 650 °C the 2 that didn't grow below that, and the 7 that didn't decompose (1 with graphite)."], "members": [{"member": "Mo((CH3)3CN)2(N(CH3)2)2", "note": "None up to 923 K in RPBE. Perhaps lower in rev-vdW-DF2, r²SCAN+rVV10 and optB88-vdW. The precursor's carbon has no sink in the model's main runs, so any that stays shuts the face, and limits the growth by assumption. A lack of deposition by the precursor alone, or a window's upper end, is therefore no sign that it's stable. In the other limit, if its carbon can also become graphite with no barrier, which may be too easy, the precursor alone first goes on depositing at 225 °C in rev-vdW-DF2. Only bare C atoms and chains become graphite, so any other fragments can jam the face, and delay that by over 100 K."}, {"member": "Mo(C6H6)2", "note": "None up to 923 K in RPBE. Perhaps lower in rev-vdW-DF2, r²SCAN+rVV10 and optB88-vdW. The precursor's carbon has no sink in the model's main runs, so any that stays shuts the face, and limits the growth by assumption. A lack of deposition by the precursor alone, or a window's upper end, is therefore no sign that it's stable. In the other limit, if its carbon can also become graphite with no barrier, which may be too easy, the precursor alone first goes on depositing at 250 °C in rev-vdW-DF2. Only bare C atoms and chains become graphite, so any other fragments can jam the face, and delay that by over 100 K."}, {"member": "Mo(CH2CHCH2)Cp(CO)2", "note": "Perhaps lower in rev-vdW-DF2, r²SCAN+rVV10, optB88-vdW and RPBE. As the precursor lands, a ligand already lets go of much of its hold on the metal, so its binding includes that, and its first barriers aren't those of the whole molecule. Whether a search finds such a form is partly chance, and can make similar precursors' binding differ by over 2 eV. The precursor's carbon has no sink in the model's main runs, so any that stays shuts the face, and limits the growth by assumption. A lack of deposition by the precursor alone, or a window's upper end, is therefore no sign that it's stable. In the other limit, if its carbon can also become graphite with no barrier, which may be too easy, the precursor alone first goes on depositing at 150 °C in rev-vdW-DF2. Only bare C atoms and chains become graphite, so any other fragments can jam the face, and delay that by over 100 K."}, {"member": "Mo(CO)6", "note": "The precursor's carbon has no sink in the model's main runs, so any that stays shuts the face, and limits the growth by assumption. A lack of deposition by the precursor alone, or a window's upper end, is therefore no sign that it's stable. In the other limit, if its carbon can also become graphite with no barrier, which may be too easy, the precursor alone first goes on depositing at 100 °C in rev-vdW-DF2. Only bare C atoms and chains become graphite, so any other fragments can jam the face, and delay that by over 100 K. In r²SCAN+rVV10 the equations couldn't be integrated at some temperatures up to 400 °C, which count as giving no growth.", "rev-vdW-DF2": 373.0, "r²SCAN+rVV10": 373.0, "optB88-vdW": 373.0}, {"member": "Mo(N(CH3)2)4", "note": "Perhaps lower in rev-vdW-DF2, r²SCAN+rVV10, optB88-vdW and RPBE. The precursor's carbon has no sink in the model's main runs, so any that stays shuts the face, and limits the growth by assumption. A lack of deposition by the precursor alone, or a window's upper end, is therefore no sign that it's stable. In the other limit, if its carbon can also become graphite with no barrier, which may be too easy, the precursor alone first goes on depositing at 225 °C in rev-vdW-DF2. Only bare C atoms and chains become graphite, so any other fragments can jam the face, and delay that by over 100 K."}, {"member": "Mo(PhEt)2", "note": "None up to 923 K in RPBE. Perhaps lower in rev-vdW-DF2, r²SCAN+rVV10 and optB88-vdW. As the precursor lands, a ligand already lets go of much of its hold on the metal, so its binding includes that, and its first barriers aren't those of the whole molecule. Whether a search finds such a form is partly chance, and can make similar precursors' binding differ by over 2 eV. The precursor's carbon has no sink in the model's main runs, so any that stays shuts the face, and limits the growth by assumption. A lack of deposition by the precursor alone, or a window's upper end, is therefore no sign that it's stable. In the other limit, if its carbon can also become graphite with no barrier, which may be too easy, the precursor alone first goes on depositing at 50 °C in rev-vdW-DF2. Only bare C atoms and chains become graphite, so any other fragments can jam the face, and delay that by over 100 K."}, {"member": "MoCp(CO)2(NO)", "note": "As the precursor lands, a ligand already lets go of much of its hold on the metal, so its binding includes that, and its first barriers aren't those of the whole molecule. Whether a search finds such a form is partly chance, and can make similar precursors' binding differ by over 2 eV. The precursor's carbon has no sink in the model's main runs, so any that stays shuts the face, and limits the growth by assumption. A lack of deposition by the precursor alone, or a window's upper end, is therefore no sign that it's stable. In the other limit, if its carbon can also become graphite with no barrier, which may be too easy, the precursor alone first goes on depositing at 300 °C in rev-vdW-DF2. Only bare C atoms and chains become graphite, so any other fragments can jam the face, and delay that by over 100 K.", "rev-vdW-DF2": 373.0}, {"member": "MoH2Cp2", "note": "Perhaps lower in rev-vdW-DF2, r²SCAN+rVV10, optB88-vdW and RPBE. With shared crowding, 373 K. As the precursor lands, a ligand already lets go of much of its hold on the metal, so its binding includes that, and its first barriers aren't those of the whole molecule. Whether a search finds such a form is partly chance, and can make similar precursors' binding differ by over 2 eV. The precursor's carbon has no sink in the model's main runs, so any that stays shuts the face, and limits the growth by assumption. A lack of deposition by the precursor alone, or a window's upper end, is therefore no sign that it's stable. In the other limit, if its carbon can also become graphite with no barrier, which may be too easy, the precursor alone first goes on depositing at 125 °C in rev-vdW-DF2. Only bare C atoms and chains become graphite, so any other fragments can jam the face, and delay that by over 100 K."}, {"member": "MoO2(acac)2", "note": "Perhaps lower in rev-vdW-DF2, r²SCAN+rVV10, optB88-vdW and RPBE. As the precursor lands, a ligand already lets go of much of its hold on the metal, so its binding includes that, and its first barriers aren't those of the whole molecule. Whether a search finds such a form is partly chance, and can make similar precursors' binding differ by over 2 eV. The precursor's carbon has no sink in the model's main runs, so any that stays shuts the face, and limits the growth by assumption. A lack of deposition by the precursor alone, or a window's upper end, is therefore no sign that it's stable. In the other limit, if its carbon can also become graphite with no barrier, which may be too easy, the precursor alone first goes on depositing at 475 °C in rev-vdW-DF2. Only bare C atoms and chains become graphite, so any other fragments can jam the face, and delay that by over 100 K."}]}, {"quantity": "the lowest temperature at which the precursor by itself goes on depositing if its carbon can also become graphite with no barrier, in K", "methods_and_checks": ["Our own mean-field simulations of thermal ALD on one face of the film, every 25 °C from 50 to 650 °C, with rate constants from plane-wave DFT: rev-vdW-DF2's structures and vibrations, and each functional's single points. Doses are 10 Pa of the precursor for 2 s and 100 Pa of each co-reactant for 10 s. optB88-vdW is close kin to rev-vdW-DF2, and RPBE has no dispersion, which can give a molecule a false barrier to landing. The model has only the film's own surface and buries free carbon only where a quantity says so, so it can miss the decomposition that ends a real window. It assumes that by-products never return, so that an uphill cycle can run, that a dose of Si or B limits itself, and that just one layer of a compound film can react in a cycle, and mixes freely. It also assumes that H and a co-reactant's own species don't crowd the precursor's, though in DFT's layers they do. Many windows rest on that, so a note gives rev-vdW-DF2's value with shared crowding where it differs. Each cycle has its own list of steps, whose choice can change a carbon-bearing precursor's growth hundreds of times, and decide whether there is any. A full layer can jam, since a step's products need their whole size in it, which can give a false lack of growth. Growth can be very sensitive to those sizes: making one residue 7% smaller cut one cycle's a hundredfold, and giving fragments that differ only in H their own sizes, in place of one, moved some onsets by over 200 K, in several functionals alike. Growth counts as the film's where it's near its composition, the precursor doesn't go on depositing with its residues, and no one foreign solid stays favoured, with over one atom a nm² of its foreign elements on the face, through all the doses (in unlimited growth, the precursor's) of the last cycle, or of most of the last ones where they swing. One usually is after some dose, so a real film may be impure. Growth doesn't count as self-limited where a longer dose of the precursor, or of a co-reactant with Al or Zn, was found to raise the deposit steeply, to several layers. All four functionals put every checked deposition from a halide, a carbonyl or RuO4 too far uphill, by about half of its enthalpy's mean size, so a lack of growth, or etching, may be false even where they agree. This model missed our pass mark against published processes (70% of each outcome right, and temperatures within 50 K, better than guessing their median and 75% in order). So did an earlier version, whose cases guided its changes. It ran at its own doses, on flat faces, and is fitted to no case, but wasn't built blind to any. Growth counted, self-limited or not, at any temperature that the paper tried, unless one foreign solid stayed favoured. The figures are rev-vdW-DF2's. Its new cases are too few for a pass. Of 6 processes that grew the metal, it grew it in 3, but all of those are just old cases with one more dose. In 6 that grew an oxide or a nitride, it grew no metal, but nothing else either. For 7 precursors, its temperatures of decomposition were a mean 219 K from the published ones (42% of the absolute temperature; +162 K with its sign), or 120 K (23%; +40 K) if their carbon can become graphite, against 85 K for guessing their median. Many of the published ones are only upper bounds, and one is disputed. On the old cases, which are no test of the changes, it grew the metal in 19 of the 24 that did (RPBE in 4, and rev-vdW-DF2 in 2 if every adsorbate crowds every other), and wrongly in 3 of the 11 that didn't. It was off by 78 K (16%; +58 K) in 18 lowest reported temperatures of growth, against 47 K for guessing, and by 267 K (50%; +255 K) in 8 of decomposition, or 126 K (24%; +37 K) with graphite, against 86 K. Temperatures outside 50 to 650 °C count as those ends, and without graphite 9 of the 15 precursors didn't decompose below 650 °C. Most of the processes that grew the metal burn the ligands of Ru, Rh or Ir, and none confirms the model's growth from a chloride, or of a silicide or an aluminide. The model also missed our pass mark on published processes for Co, Cu, Ni, Pt, W and four nitrides, with no silicide or aluminide among them. They were listed beforehand, but the model was then changed after runs on closely related cycles, and a few weren't calculated. In rev-vdW-DF2 it grew the metal in 13 of 15 that did (7 if every adsorbate crowds every other, and 4 in RPBE), though two of those were only a Cu precursor's own decomposition. The count stayed at 13 until more of nitrogen's steps were added, which made it 14, but that came after these results had been seen, so the gain is no test. It grew the metal in just 2 of 12 more that had been set aside as poorer tests. It grew a conducting nitride in 2 of 10 that did, and only from 450 °C. Of 28 that gave an oxide, another nitride or nothing, it wrongly grew the conductor in 11 (4 with that crowding), and nothing in 14. With O₂ or O₃ as the only co-reactant, all 12 processes of Co, Cu, Ni and W really gave oxides, but it gave the metal in 7. It was off by a mean 122 K (23% of the absolute temperature; +89 K with its sign) in 11 lowest reported temperatures of growth, most of all on the nitrides, against 79 K for guessing their median. In 11 temperatures of decomposition, many only bounds and none on Cu or Ni, it was off by 264 K (51%; +264 K), or 135 K (26%; +84 K) with graphite, against 66 K. Those figures count as 650 °C the 2 that didn't grow below that, and the 7 that didn't decompose (1 with graphite)."], "members": [{"member": "Mo((CH3)3CN)2(N(CH3)2)2", "note": "No temperature can be given in RPBE. The precursor's carbon has no sink in the model's main runs, so any that stays shuts the face, and limits the growth by assumption. A lack of deposition by the precursor alone, or a window's upper end, is therefore no sign that it's stable. In the other limit, if its carbon can also become graphite with no barrier, which may be too easy, the precursor alone first goes on depositing at 225 °C in rev-vdW-DF2. Only bare C atoms and chains become graphite, so any other fragments can jam the face, and delay that by over 100 K.", "rev-vdW-DF2": 498.0, "r²SCAN+rVV10": 523.0, "optB88-vdW": 523.0}, {"member": "Mo(C6H6)2", "note": "No temperature can be given in RPBE. The precursor's carbon has no sink in the model's main runs, so any that stays shuts the face, and limits the growth by assumption. A lack of deposition by the precursor alone, or a window's upper end, is therefore no sign that it's stable. In the other limit, if its carbon can also become graphite with no barrier, which may be too easy, the precursor alone first goes on depositing at 250 °C in rev-vdW-DF2. Only bare C atoms and chains become graphite, so any other fragments can jam the face, and delay that by over 100 K.", "rev-vdW-DF2": 523.0, "r²SCAN+rVV10": 573.0, "optB88-vdW": 498.0}, {"member": "Mo(CH2CHCH2)Cp(CO)2", "note": "No temperature can be given in RPBE. With shared crowding, 448 K. As the precursor lands, a ligand already lets go of much of its hold on the metal, so its binding includes that, and its first barriers aren't those of the whole molecule. Whether a search finds such a form is partly chance, and can make similar precursors' binding differ by over 2 eV. The precursor's carbon has no sink in the model's main runs, so any that stays shuts the face, and limits the growth by assumption. A lack of deposition by the precursor alone, or a window's upper end, is therefore no sign that it's stable. In the other limit, if its carbon can also become graphite with no barrier, which may be too easy, the precursor alone first goes on depositing at 150 °C in rev-vdW-DF2. Only bare C atoms and chains become graphite, so any other fragments can jam the face, and delay that by over 100 K."}, {"member": "Mo(CO)6", "note": "The precursor's carbon has no sink in the model's main runs, so any that stays shuts the face, and limits the growth by assumption. A lack of deposition by the precursor alone, or a window's upper end, is therefore no sign that it's stable. In the other limit, if its carbon can also become graphite with no barrier, which may be too easy, the precursor alone first goes on depositing at 100 °C in rev-vdW-DF2. Only bare C atoms and chains become graphite, so any other fragments can jam the face, and delay that by over 100 K. In r²SCAN+rVV10 the equations couldn't be integrated at some temperatures up to 400 °C, which count as giving no growth.", "rev-vdW-DF2": 373.0, "r²SCAN+rVV10": 373.0, "optB88-vdW": 373.0, "RPBE": 498.0}, {"member": "Mo(N(CH3)2)4", "note": "No temperature can be given in RPBE. Perhaps lower in optB88-vdW. The precursor's carbon has no sink in the model's main runs, so any that stays shuts the face, and limits the growth by assumption. A lack of deposition by the precursor alone, or a window's upper end, is therefore no sign that it's stable. In the other limit, if its carbon can also become graphite with no barrier, which may be too easy, the precursor alone first goes on depositing at 225 °C in rev-vdW-DF2. Only bare C atoms and chains become graphite, so any other fragments can jam the face, and delay that by over 100 K.", "rev-vdW-DF2": 498.0, "r²SCAN+rVV10": 523.0}, {"member": "Mo(PhEt)2", "note": "No temperature can be given in RPBE. Perhaps lower in rev-vdW-DF2 and r²SCAN+rVV10. As the precursor lands, a ligand already lets go of much of its hold on the metal, so its binding includes that, and its first barriers aren't those of the whole molecule. Whether a search finds such a form is partly chance, and can make similar precursors' binding differ by over 2 eV. The precursor's carbon has no sink in the model's main runs, so any that stays shuts the face, and limits the growth by assumption. A lack of deposition by the precursor alone, or a window's upper end, is therefore no sign that it's stable. In the other limit, if its carbon can also become graphite with no barrier, which may be too easy, the precursor alone first goes on depositing at 50 °C in rev-vdW-DF2. Only bare C atoms and chains become graphite, so any other fragments can jam the face, and delay that by over 100 K."}, {"member": "MoCp(CO)2(NO)", "note": "With shared crowding, 598 K. As the precursor lands, a ligand already lets go of much of its hold on the metal, so its binding includes that, and its first barriers aren't those of the whole molecule. Whether a search finds such a form is partly chance, and can make similar precursors' binding differ by over 2 eV. The precursor's carbon has no sink in the model's main runs, so any that stays shuts the face, and limits the growth by assumption. A lack of deposition by the precursor alone, or a window's upper end, is therefore no sign that it's stable. In the other limit, if its carbon can also become graphite with no barrier, which may be too easy, the precursor alone first goes on depositing at 300 °C in rev-vdW-DF2. Only bare C atoms and chains become graphite, so any other fragments can jam the face, and delay that by over 100 K.", "rev-vdW-DF2": 573.0, "r²SCAN+rVV10": 598.0, "optB88-vdW": 498.0, "RPBE": 673.0}, {"member": "MoH2Cp2", "note": "As the precursor lands, a ligand already lets go of much of its hold on the metal, so its binding includes that, and its first barriers aren't those of the whole molecule. Whether a search finds such a form is partly chance, and can make similar precursors' binding differ by over 2 eV. The precursor's carbon has no sink in the model's main runs, so any that stays shuts the face, and limits the growth by assumption. A lack of deposition by the precursor alone, or a window's upper end, is therefore no sign that it's stable. In the other limit, if its carbon can also become graphite with no barrier, which may be too easy, the precursor alone first goes on depositing at 125 °C in rev-vdW-DF2. Only bare C atoms and chains become graphite, so any other fragments can jam the face, and delay that by over 100 K.", "RPBE": 448.0}, {"member": "MoO2(acac)2", "note": "As the precursor lands, a ligand already lets go of much of its hold on the metal, so its binding includes that, and its first barriers aren't those of the whole molecule. Whether a search finds such a form is partly chance, and can make similar precursors' binding differ by over 2 eV. The precursor's carbon has no sink in the model's main runs, so any that stays shuts the face, and limits the growth by assumption. A lack of deposition by the precursor alone, or a window's upper end, is therefore no sign that it's stable. In the other limit, if its carbon can also become graphite with no barrier, which may be too easy, the precursor alone first goes on depositing at 475 °C in rev-vdW-DF2. Only bare C atoms and chains become graphite, so any other fragments can jam the face, and delay that by over 100 K.", "rev-vdW-DF2": 748.0, "r²SCAN+rVV10": 773.0, "optB88-vdW": 548.0, "RPBE": 623.0}]}, {"quantity": "the width of the film's window of self-limited growth up to 400 °C, in K (25 for each temperature in it)", "methods_and_checks": ["Our own mean-field simulations of thermal ALD on one face of the film, every 25 °C from 50 to 650 °C, with rate constants from plane-wave DFT: rev-vdW-DF2's structures and vibrations, and each functional's single points. Doses are 10 Pa of the precursor for 2 s and 100 Pa of each co-reactant for 10 s. optB88-vdW is close kin to rev-vdW-DF2, and RPBE has no dispersion, which can give a molecule a false barrier to landing. The model has only the film's own surface and buries free carbon only where a quantity says so, so it can miss the decomposition that ends a real window. It assumes that by-products never return, so that an uphill cycle can run, that a dose of Si or B limits itself, and that just one layer of a compound film can react in a cycle, and mixes freely. It also assumes that H and a co-reactant's own species don't crowd the precursor's, though in DFT's layers they do. Many windows rest on that, so a note gives rev-vdW-DF2's value with shared crowding where it differs. Each cycle has its own list of steps, whose choice can change a carbon-bearing precursor's growth hundreds of times, and decide whether there is any. A full layer can jam, since a step's products need their whole size in it, which can give a false lack of growth. Growth can be very sensitive to those sizes: making one residue 7% smaller cut one cycle's a hundredfold, and giving fragments that differ only in H their own sizes, in place of one, moved some onsets by over 200 K, in several functionals alike. Growth counts as the film's where it's near its composition, the precursor doesn't go on depositing with its residues, and no one foreign solid stays favoured, with over one atom a nm² of its foreign elements on the face, through all the doses (in unlimited growth, the precursor's) of the last cycle, or of most of the last ones where they swing. One usually is after some dose, so a real film may be impure. Growth doesn't count as self-limited where a longer dose of the precursor, or of a co-reactant with Al or Zn, was found to raise the deposit steeply, to several layers. All four functionals put every checked deposition from a halide, a carbonyl or RuO4 too far uphill, by about half of its enthalpy's mean size, so a lack of growth, or etching, may be false even where they agree. This model missed our pass mark against published processes (70% of each outcome right, and temperatures within 50 K, better than guessing their median and 75% in order). So did an earlier version, whose cases guided its changes. It ran at its own doses, on flat faces, and is fitted to no case, but wasn't built blind to any. Growth counted, self-limited or not, at any temperature that the paper tried, unless one foreign solid stayed favoured. The figures are rev-vdW-DF2's. Its new cases are too few for a pass. Of 6 processes that grew the metal, it grew it in 3, but all of those are just old cases with one more dose. In 6 that grew an oxide or a nitride, it grew no metal, but nothing else either. For 7 precursors, its temperatures of decomposition were a mean 219 K from the published ones (42% of the absolute temperature; +162 K with its sign), or 120 K (23%; +40 K) if their carbon can become graphite, against 85 K for guessing their median. Many of the published ones are only upper bounds, and one is disputed. On the old cases, which are no test of the changes, it grew the metal in 19 of the 24 that did (RPBE in 4, and rev-vdW-DF2 in 2 if every adsorbate crowds every other), and wrongly in 3 of the 11 that didn't. It was off by 78 K (16%; +58 K) in 18 lowest reported temperatures of growth, against 47 K for guessing, and by 267 K (50%; +255 K) in 8 of decomposition, or 126 K (24%; +37 K) with graphite, against 86 K. Temperatures outside 50 to 650 °C count as those ends, and without graphite 9 of the 15 precursors didn't decompose below 650 °C. Most of the processes that grew the metal burn the ligands of Ru, Rh or Ir, and none confirms the model's growth from a chloride, or of a silicide or an aluminide. The model also missed our pass mark on published processes for Co, Cu, Ni, Pt, W and four nitrides, with no silicide or aluminide among them. They were listed beforehand, but the model was then changed after runs on closely related cycles, and a few weren't calculated. In rev-vdW-DF2 it grew the metal in 13 of 15 that did (7 if every adsorbate crowds every other, and 4 in RPBE), though two of those were only a Cu precursor's own decomposition. The count stayed at 13 until more of nitrogen's steps were added, which made it 14, but that came after these results had been seen, so the gain is no test. It grew the metal in just 2 of 12 more that had been set aside as poorer tests. It grew a conducting nitride in 2 of 10 that did, and only from 450 °C. Of 28 that gave an oxide, another nitride or nothing, it wrongly grew the conductor in 11 (4 with that crowding), and nothing in 14. With O₂ or O₃ as the only co-reactant, all 12 processes of Co, Cu, Ni and W really gave oxides, but it gave the metal in 7. It was off by a mean 122 K (23% of the absolute temperature; +89 K with its sign) in 11 lowest reported temperatures of growth, most of all on the nitrides, against 79 K for guessing their median. In 11 temperatures of decomposition, many only bounds and none on Cu or Ni, it was off by 264 K (51%; +264 K), or 135 K (26%; +84 K) with graphite, against 66 K. Those figures count as 650 °C the 2 that didn't grow below that, and the 7 that didn't decompose (1 with graphite)."], "members": [{"member": "Mo((CH3)3CN)2(N(CH3)2)2", "note": "The precursor's carbon has no sink in the model's main runs, so any that stays shuts the face, and limits the growth by assumption. A lack of deposition by the precursor alone, or a window's upper end, is therefore no sign that it's stable. In the other limit, if its carbon can also become graphite with no barrier, which may be too easy, the precursor alone first goes on depositing at 225 °C in rev-vdW-DF2. Only bare C atoms and chains become graphite, so any other fragments can jam the face, and delay that by over 100 K.", "rev-vdW-DF2": 0.0, "r²SCAN+rVV10": 0.0, "optB88-vdW": 0.0, "RPBE": 0.0}, {"member": "Mo(C6H6)2", "note": "The precursor's carbon has no sink in the model's main runs, so any that stays shuts the face, and limits the growth by assumption. A lack of deposition by the precursor alone, or a window's upper end, is therefore no sign that it's stable. In the other limit, if its carbon can also become graphite with no barrier, which may be too easy, the precursor alone first goes on depositing at 250 °C in rev-vdW-DF2. Only bare C atoms and chains become graphite, so any other fragments can jam the face, and delay that by over 100 K.", "rev-vdW-DF2": 0.0, "r²SCAN+rVV10": 0.0, "optB88-vdW": 0.0, "RPBE": 0.0}, {"member": "Mo(CH2CHCH2)Cp(CO)2", "note": "As the precursor lands, a ligand already lets go of much of its hold on the metal, so its binding includes that, and its first barriers aren't those of the whole molecule. Whether a search finds such a form is partly chance, and can make similar precursors' binding differ by over 2 eV. The precursor's carbon has no sink in the model's main runs, so any that stays shuts the face, and limits the growth by assumption. A lack of deposition by the precursor alone, or a window's upper end, is therefore no sign that it's stable. In the other limit, if its carbon can also become graphite with no barrier, which may be too easy, the precursor alone first goes on depositing at 150 °C in rev-vdW-DF2. Only bare C atoms and chains become graphite, so any other fragments can jam the face, and delay that by over 100 K.", "rev-vdW-DF2": 0.0, "r²SCAN+rVV10": 0.0, "optB88-vdW": 0.0, "RPBE": 0.0}, {"member": "Mo(CO)6", "note": "The precursor's carbon has no sink in the model's main runs, so any that stays shuts the face, and limits the growth by assumption. A lack of deposition by the precursor alone, or a window's upper end, is therefore no sign that it's stable. In the other limit, if its carbon can also become graphite with no barrier, which may be too easy, the precursor alone first goes on depositing at 100 °C in rev-vdW-DF2. Only bare C atoms and chains become graphite, so any other fragments can jam the face, and delay that by over 100 K. In r²SCAN+rVV10 the equations couldn't be integrated at some temperatures up to 400 °C, which count as giving no growth.", "rev-vdW-DF2": 0.0, "r²SCAN+rVV10": 0.0, "optB88-vdW": 0.0, "RPBE": 0.0}, {"member": "Mo(N(CH3)2)4", "note": "The precursor's carbon has no sink in the model's main runs, so any that stays shuts the face, and limits the growth by assumption. A lack of deposition by the precursor alone, or a window's upper end, is therefore no sign that it's stable. In the other limit, if its carbon can also become graphite with no barrier, which may be too easy, the precursor alone first goes on depositing at 225 °C in rev-vdW-DF2. Only bare C atoms and chains become graphite, so any other fragments can jam the face, and delay that by over 100 K.", "rev-vdW-DF2": 0.0, "r²SCAN+rVV10": 0.0, "optB88-vdW": 0.0, "RPBE": 0.0}, {"member": "Mo(PhEt)2", "note": "As the precursor lands, a ligand already lets go of much of its hold on the metal, so its binding includes that, and its first barriers aren't those of the whole molecule. Whether a search finds such a form is partly chance, and can make similar precursors' binding differ by over 2 eV. The precursor's carbon has no sink in the model's main runs, so any that stays shuts the face, and limits the growth by assumption. A lack of deposition by the precursor alone, or a window's upper end, is therefore no sign that it's stable. In the other limit, if its carbon can also become graphite with no barrier, which may be too easy, the precursor alone first goes on depositing at 50 °C in rev-vdW-DF2. Only bare C atoms and chains become graphite, so any other fragments can jam the face, and delay that by over 100 K. Growth counts as self-limited at 425 to 525 °C in rev-vdW-DF2; 100 to 200 and 450 to 500 °C in r²SCAN+rVV10; 425 to 450 °C in optB88-vdW, though it's unlimited at a lower temperature. Only thresholds tell the two apart, so it may still rise in step with the dose. ", "rev-vdW-DF2": 0.0, "r²SCAN+rVV10": 0.0, "optB88-vdW": 0.0, "RPBE": 0.0}, {"member": "MoCl4", "note": "With shared crowding, 175 K. At 300 °C rev-vdW-DF2 favours solid MoCl2 after MoCl4, by 0.19 eV an atom. The model keeps such atoms on top, for another dose to remove, so a real film may be less pure, or that solid. Up to 400 °C the film is etched as MoCl3 in only some functionals (375 to 400 °C in RPBE), so that may be their error. At 375 °C that gas's vapour pressure is about 1e-4 Pa in rev-vdW-DF2, 1e-5 Pa in r²SCAN+rVV10, 1e-5 Pa in optB88-vdW and 1e8 Pa in RPBE.", "rev-vdW-DF2": 225.0, "r²SCAN+rVV10": 250.0, "optB88-vdW": 175.0, "RPBE": 250.0}, {"member": "MoCl5", "note": "MoCl4 leaves as fast as its vapour pressure in the model allows at 75 °C in optB88-vdW. That rate is an upper bound, and the pressure can be several powers of ten off, so any etching, onset or end of growth there is unsure.", "rev-vdW-DF2": 0.0, "r²SCAN+rVV10": 0.0, "optB88-vdW": 0.0, "RPBE": 0.0}, {"member": "MoCp(CO)2(NO)", "note": "As the precursor lands, a ligand already lets go of much of its hold on the metal, so its binding includes that, and its first barriers aren't those of the whole molecule. Whether a search finds such a form is partly chance, and can make similar precursors' binding differ by over 2 eV. The precursor's carbon has no sink in the model's main runs, so any that stays shuts the face, and limits the growth by assumption. A lack of deposition by the precursor alone, or a window's upper end, is therefore no sign that it's stable. In the other limit, if its carbon can also become graphite with no barrier, which may be too easy, the precursor alone first goes on depositing at 300 °C in rev-vdW-DF2. Only bare C atoms and chains become graphite, so any other fragments can jam the face, and delay that by over 100 K.", "rev-vdW-DF2": 0.0, "r²SCAN+rVV10": 0.0, "optB88-vdW": 0.0, "RPBE": 0.0}, {"member": "MoF6", "note": "MoF5 leaves as fast as its vapour pressure in the model allows at 50 °C in r²SCAN+rVV10. That rate is an upper bound, and the pressure can be several powers of ten off, so any etching, onset or end of growth there is unsure. At 75 °C in RPBE the cycles don't settle, but swing, and their mean is given. Such swings need the model's uniform layer, and may not be real. Near or below the simulated amounts of F*, DFT's layers rebuild the face or react, so their saturation is unsure, and a real face may go on reacting.", "rev-vdW-DF2": 0.0, "r²SCAN+rVV10": 0.0, "optB88-vdW": 0.0, "RPBE": 0.0}, {"member": "MoH2Cp2", "note": "As the precursor lands, a ligand already lets go of much of its hold on the metal, so its binding includes that, and its first barriers aren't those of the whole molecule. Whether a search finds such a form is partly chance, and can make similar precursors' binding differ by over 2 eV. The precursor's carbon has no sink in the model's main runs, so any that stays shuts the face, and limits the growth by assumption. A lack of deposition by the precursor alone, or a window's upper end, is therefore no sign that it's stable. In the other limit, if its carbon can also become graphite with no barrier, which may be too easy, the precursor alone first goes on depositing at 125 °C in rev-vdW-DF2. Only bare C atoms and chains become graphite, so any other fragments can jam the face, and delay that by over 100 K.", "rev-vdW-DF2": 0.0, "r²SCAN+rVV10": 0.0, "optB88-vdW": 0.0, "RPBE": 0.0}, {"member": "MoO2(acac)2", "note": "As the precursor lands, a ligand already lets go of much of its hold on the metal, so its binding includes that, and its first barriers aren't those of the whole molecule. Whether a search finds such a form is partly chance, and can make similar precursors' binding differ by over 2 eV. The precursor's carbon has no sink in the model's main runs, so any that stays shuts the face, and limits the growth by assumption. A lack of deposition by the precursor alone, or a window's upper end, is therefore no sign that it's stable. In the other limit, if its carbon can also become graphite with no barrier, which may be too easy, the precursor alone first goes on depositing at 475 °C in rev-vdW-DF2. Only bare C atoms and chains become graphite, so any other fragments can jam the face, and delay that by over 100 K.", "rev-vdW-DF2": 0.0, "r²SCAN+rVV10": 0.0, "optB88-vdW": 0.0, "RPBE": 0.0}, {"member": "MoO2Br2", "note": "With shared crowding, 0 K. At 375 °C rev-vdW-DF2 favours solid MoO2 after MoO2Br2, by 0.28 eV an atom. The model keeps such atoms on top, for another dose to remove, so a real film may be less pure, or that solid. MoO2Br leaves as fast as its vapour pressure in the model allows at 525 to 550 °C in r²SCAN+rVV10; 500 to 525 °C in optB88-vdW. That rate is an upper bound, and the pressure can be several powers of ten off, so any etching, onset or end of growth there is unsure. In rev-vdW-DF2 at 300 to 650 °C the cycles leave over 1.5 units of adsorbed oxide on each nm². Its crowding is from DFT's layers, which from 5 or 6 units a nm² are two storeys of linked oxide, so a real face may go on oxidising. Those curves are unsure among O*, and any oxyhalides keep their footprints. ", "rev-vdW-DF2": 75.0, "r²SCAN+rVV10": 25.0, "optB88-vdW": 0.0, "RPBE": 0.0}, {"member": "MoO2Cl2", "note": "With shared crowding, 50 K. At 375 °C rev-vdW-DF2 favours solid MoO2 after MoO2Cl2, by 0.26 eV an atom. The model keeps such atoms on top, for another dose to remove, so a real film may be less pure, or that solid. MoO2Cl leaves as fast as its vapour pressure in the model allows at 500 °C in r²SCAN+rVV10. That rate is an upper bound, and the pressure can be several powers of ten off, so any etching, onset or end of growth there is unsure. In rev-vdW-DF2 at 50 to 650 °C the cycles leave over 1.5 units of adsorbed oxide on each nm². Its crowding is from DFT's layers, which from 5 or 6 units a nm² are two storeys of linked oxide, so a real face may go on oxidising. Those curves are unsure among O*, and any oxyhalides keep their footprints. ", "rev-vdW-DF2": 75.0, "optB88-vdW": 0.0, "RPBE": 0.0}, {"member": "MoO2I2", "note": "MoO2I or MoO3 leaves as fast as its vapour pressure in the model allows at 500 to 550 and 650 °C in rev-vdW-DF2; 550 °C in r²SCAN+rVV10; 525 to 650 °C in optB88-vdW. That rate is an upper bound, and the pressure can be several powers of ten off, so any etching, onset or end of growth there is unsure. In rev-vdW-DF2 MoO2I2's dose is over 10,000 times its vapour pressure at 50 to 75 °C, so it would probably just condense there. The model doesn't let it, so any growth there may be false. In rev-vdW-DF2 at 325 to 650 °C the cycles leave over 1.5 units of adsorbed oxide on each nm². Its crowding is from DFT's layers, which from 5 or 6 units a nm² are two storeys of linked oxide, so a real face may go on oxidising. Those curves are unsure among O*, and any oxyhalides keep their footprints. ", "rev-vdW-DF2": 0.0, "r²SCAN+rVV10": 0.0, "optB88-vdW": 0.0, "RPBE": 0.0}, {"member": "MoOCl4", "note": "With shared crowding, 0 K. At 150 °C rev-vdW-DF2 favours solid MoCl2 after MoOCl4, by 0.16 eV an atom. The model keeps such atoms on top, for another dose to remove, so a real film may be less pure, or that solid. In rev-vdW-DF2 at 50 to 125 °C the cycles leave over 1.5 units of adsorbed oxide on each nm². Its crowding is from DFT's layers, which from 5 or 6 units a nm² are two storeys of linked oxide, so a real face may go on oxidising. Those curves are unsure among O*, and any oxyhalides keep their footprints. ", "rev-vdW-DF2": 25.0, "r²SCAN+rVV10": 0.0, "optB88-vdW": 0.0, "RPBE": 0.0}]}]}